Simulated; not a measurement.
{"formula": "NaBa3US6", "space_group": "R-3c", "property": "Bader charges", "method": {"name": "r²SCAN+rVV10, with Bader's analysis of the density", "program": "our DFT code", "known_error": "In our tests on over 100 crystals, our DFT code's and VASP's mean charges of an element differed by 0.01 e in the median, and by about 0.3 e at most, in perchlorates, where our DFT code's match a calculation with all the electrons."}, "notes": ["A Bader charge is not an oxidation state: in a salt it's usually smaller, and in an alloy it also counts how the atoms share the space.", "Our own script averages the atoms' charges, and gives any maximum of the density on a bond between two like atoms of a non-metal or metalloid to those atoms.", "The values leave out spin–orbit coupling.", "The remaining notes are on the crystal's structure and ground state.", "A partly filled 5f shell has several states in r²SCAN, and a calculation can end in one that is up to 0.1 eV per atom above the lowest, with another gap and another ranking of the magnetic orders.", "The ground state's moments on uranium are the spins alone, without the orbital moments that spin–orbit coupling brings. The real moments on uranium, and their order, may be quite different, or they may vanish.", "r²SCAN puts the filled 5f levels of uranium too high and the empty ones too low, so the real gap may be much wider than r²SCAN's.", "With spin–orbit coupling a gap in r²SCAN+rVV10 is usually too narrow, so it needn't be nearer the real one than the gap without.", "r²SCAN+rVV10 can choose the wrong magnetic order, or give one to a crystal that really has none."], "values": {"mean_charges_e": {"Na": 0.86, "Ba": 1.5, "U": 2.13, "S": -1.25}, "mean_basin_volumes_Å3": {"Na": 9.9, "Ba": 27.0, "U": 17.7, "S": 32.9}}, "structure": {"cell": {"a": 12.177, "c": 14.316}, "sites": [["Na", "6a", 0, 0, 0.25], ["Ba", "18e", 0.371, 0, 0.25], ["U", "6b", 0, 0, 0], ["S", "36f", 0.026, 0.186, 0.3932]], "relaxed_in": "r²SCAN+rVV10", "starting_structure": "a guess, made by putting other elements into another crystal's structure, and relaxing or resizing it with learned potentials"}, "ground_state": {"method": "r²SCAN+rVV10", "program": "our DFT code", "energy_above_hull_meV_per_atom": 0, "magnetic_order": "antiferromagnetic"}, "notes_on_the_results": {"notes": ["The remaining notes are on the crystal's structure and ground state.", "The spins lie 7.2 Å or more apart and hardly couple, so they would be paramagnetic at all but the lowest temperatures."]}, "run_times": {"this_property": ["Our DFT code, r²SCAN+rVV10 single point with Bader charges (22 atoms, 80 k-points, spin-polarised): 38 s on 16 vCPUs (AMD EPYC)."]}}